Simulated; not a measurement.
{"formula": "Ca2TiIr3", "space_group": "P6_3/mmc", "property": "plasma frequency and Fermi velocity", "method": {"name": "r²SCAN", "program": "The DFT code and BoltzTraP2 26.3.1", "known_error": "In our tests on 28 metals, its plasma frequencies missed the measured ones by 13% in the median and were mostly too high, most of all in the magnets Fe and FeSn, at 1.7 and 2.6 times the measured."}, "notes": ["BoltzTraP2 interpolated the bands from 9792 irreducible k-points. The sums over the Fermi surface are at 300 K, without spin–orbit coupling. The plasma frequency is Drude's, unscreened. All electrons are taken to have one mean free path λ, which isn't calculated. Correlations that make electrons heavier are left out."], "values": {"plasma_frequency_eV": 3.84, "rms_fermi_velocity_1e5_m_per_s": 3.58, "resistivity_times_mean_free_path_1e-16_ohm_m2": 13.6, "lowest_plasma_frequency_eV": 3.59, "highest_plasma_frequency_eV": 4.3, "resistivity_times_mean_free_path_along_best_axis_1e-16_ohm_m2": 11.7, "resistivity_times_mean_free_path_along_worst_axis_1e-16_ohm_m2": 14.8}, "structure": {"cell": {"a": 5.61, "c": 7.96}, "sites": [["Ca", "4f", "1/3", "2/3", 0.0685], ["Ti", "2a", 0, 0, 0], ["Ir", "6h", 0.8283, 0.6566, 0.25]], "relaxed_in": "r²SCAN", "starting_structure": "a guess, made by putting other elements into another crystal's structure, and relaxing or resizing it with learned potentials"}, "ground_state": {"method": "r²SCAN", "program": "dft", "energy_above_hull_meV_per_atom": 0, "magnetic_order": "none"}, "notes_on_the_results": {"notes": ["The plasma frequency is 3.59 eV in the ab plane and 4.30 along c, with a root mean square of 3.84. On their own k-mesh, these sums have 0.80 states per eV and atom at the Fermi level.", "The resistivity times λ is 14.8 × 10⁻¹⁶ Ω m² in the ab plane and 11.7 along c, with a harmonic mean of 13.6."]}, "run_times": {"this_property": ["r²SCAN single point with band energies (12 atoms, 245 k-points, bands at 48 k-points): 16 s on 4 vCPUs (AMD EPYC).", "r²SCAN single point with band energies, 25 runs (12 atoms, 245 k-points): from 10 s (bands at 95 k-points) to 35 s (bands at 979 k-points) on 16 vCPUs (AMD EPYC), summing to 11 min.", "BoltzTraP2, band interpolation and Boltzmann transport, 5 runs (12 atoms): from 4 s (10 bands, 48 irreducible k-points) to 19 s (10 bands, 1,296 irreducible k-points) on 4 vCPUs (AMD EPYC), summing to 42 s.", "BoltzTraP2, band interpolation and Boltzmann transport, 2 runs (12 atoms, 10 bands): 2.1 min (3,536 irreducible k-points) and 14 min (9,792 irreducible k-points) on 32 vCPUs (AMD EPYC).", "Together these used 11 vCPU-hours."]}}